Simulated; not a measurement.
{"series": "On SnF₄(001), one Sn atom takes one CO after another", "what_changes": "their number", "about": "These values are gathered from the members' own records, and the series may have further members that aren't given here. A pair of members is compared in the methods that have both. The methods disagree on it if two put it in opposite orders, each by more than any stated margin, and it's otherwise too close to tell if one is within that margin. Signs are counted likewise. A percentage is null where the mean size is within the margin. Agreement between methods doesn't show that they're right.", "quantities": [{"quantity": "the energy of the whole removal from this site, in eV", "methods_and_checks": ["A model of a step in thermal atomic layer etching. Materials and reagents are varied systematically, so this pair needn't be a known or workable etch. Each value is the energy of its equation's right side less the left, so a large positive one is a very unfavourable step. What isn't in square brackets is a gas. Each gas is the one written molecule, though some would condense or form dimers, as those of Al and Ga do strongly. Plane-wave PAW DFT, with no zero-point terms. Learned potentials proposed the structures, r²SCAN+rVV10 converged them, and any other method is a single point on those. RPBE has no dispersion term, so can put a state that dispersion binds, as it does a large adsorbed molecule, far too high. This sort of step hasn't been checked against measurements on surfaces. With two or more ligands on the atom, one search alone can miss a far lower form. "], "members": [{"member": "1", "note": "[surface] + CO → [vacancy] + SnF₄(CO).", "r²SCAN+rVV10": 4.21, "HSE06-D3(BJ)": 3.76, "rev-vdW-DF2": 3.02, "RPBE": 1.38, "ωB97M-V": 4.03}, {"member": "2", "note": "[surface] + 2 CO → [vacancy] + SnF₄(CO)₂.", "r²SCAN+rVV10": 3.94, "HSE06-D3(BJ)": 3.56, "rev-vdW-DF2": 2.84, "RPBE": 1.38, "ωB97M-V": 3.83}], "agreement": {"margin": 0.03, "all methods but RPBE": {"on_each_member's_sign": {"agree": 2, "disagree": 0}, "on_each_pair's_order": {"agree": 1, "disagree": 0}}, "all methods": {"on_each_member's_sign": {"agree": 2, "disagree": 0}, "on_each_pair's_order": {"agree": 0, "disagree": 0, "too_close_to_tell": 1}}, "HSE06-D3(BJ) against r²SCAN+rVV10": {"on_each_member's_sign": {"agree": 2, "disagree": 0}, "on_each_pair's_order": {"agree": 1, "disagree": 0}, "mean_difference": -0.415, "mean_absolute_difference_as_percent_of_the_mean_size": 10.2, "mean_absolute_difference_in_changes_between_members_as_percent_of_their_mean_size": 25.9}, "rev-vdW-DF2 against r²SCAN+rVV10": {"on_each_member's_sign": {"agree": 2, "disagree": 0}, "on_each_pair's_order": {"agree": 1, "disagree": 0}, "mean_difference": -1.15, "mean_absolute_difference_as_percent_of_the_mean_size": 28.1, "mean_absolute_difference_in_changes_between_members_as_percent_of_their_mean_size": 33.3}, "ωB97M-V against r²SCAN+rVV10": {"on_each_member's_sign": {"agree": 2, "disagree": 0}, "on_each_pair's_order": {"agree": 1, "disagree": 0}, "mean_difference": -0.145, "mean_absolute_difference_as_percent_of_the_mean_size": 3.6, "mean_absolute_difference_in_changes_between_members_as_percent_of_their_mean_size": 25.9}, "RPBE against r²SCAN+rVV10": {"on_each_member's_sign": {"agree": 2, "disagree": 0}, "on_each_pair's_order": {"agree": 0, "disagree": 0, "too_close_to_tell": 1}, "mean_difference": -2.7, "mean_absolute_difference_as_percent_of_the_mean_size": 66.1, "mean_absolute_difference_in_changes_between_members_as_percent_of_their_mean_size": 100.0}}}, {"quantity": "the energy of the whole removal from the bulk crystal, in eV", "methods_and_checks": ["A model of a step in thermal atomic layer etching. Materials and reagents are varied systematically, so this pair needn't be a known or workable etch. Each value is the energy of its equation's right side less the left, so a large positive one is a very unfavourable step. What isn't in square brackets is a gas. Each gas is the one written molecule, though some would condense or form dimers, as those of Al and Ga do strongly. Plane-wave PAW DFT, with no zero-point terms. Learned potentials proposed the structures, r²SCAN+rVV10 converged them, and any other method is a single point on those. RPBE has no dispersion term, so can put a state that dispersion binds, as it does a large adsorbed molecule, far too high. This sort of step hasn't been checked against measurements on surfaces. With two or more ligands on the atom, one search alone can miss a far lower form. "], "members": [{"member": "1", "note": "[Sn's share of the crystal] + CO → SnF₄(CO).", "r²SCAN+rVV10": 1.78, "HSE06-D3(BJ)": 1.46, "rev-vdW-DF2": 1.21, "RPBE": 0.21, "ωB97M-V": 1.69}, {"member": "2", "note": "[Sn's share of the crystal] + 2 CO → SnF₄(CO)₂.", "r²SCAN+rVV10": 1.5, "HSE06-D3(BJ)": 1.26, "rev-vdW-DF2": 1.03, "RPBE": 0.2, "ωB97M-V": 1.5}], "agreement": {"margin": 0.03, "all methods but RPBE": {"on_each_member's_sign": {"agree": 2, "disagree": 0}, "on_each_pair's_order": {"agree": 1, "disagree": 0}}, "all methods": {"on_each_member's_sign": {"agree": 2, "disagree": 0}, "on_each_pair's_order": {"agree": 0, "disagree": 0, "too_close_to_tell": 1}}, "HSE06-D3(BJ) against r²SCAN+rVV10": {"on_each_member's_sign": {"agree": 2, "disagree": 0}, "on_each_pair's_order": {"agree": 1, "disagree": 0}, "mean_difference": -0.28, "mean_absolute_difference_as_percent_of_the_mean_size": 17.1, "mean_absolute_difference_in_changes_between_members_as_percent_of_their_mean_size": 28.6}, "rev-vdW-DF2 against r²SCAN+rVV10": {"on_each_member's_sign": {"agree": 2, "disagree": 0}, "on_each_pair's_order": {"agree": 1, "disagree": 0}, "mean_difference": -0.52, "mean_absolute_difference_as_percent_of_the_mean_size": 31.7, "mean_absolute_difference_in_changes_between_members_as_percent_of_their_mean_size": 35.7}, "ωB97M-V against r²SCAN+rVV10": {"on_each_member's_sign": {"agree": 2, "disagree": 0}, "on_each_pair's_order": {"agree": 1, "disagree": 0}, "mean_difference": -0.045, "mean_absolute_difference_as_percent_of_the_mean_size": 2.7, "mean_absolute_difference_in_changes_between_members_as_percent_of_their_mean_size": 32.1}, "RPBE against r²SCAN+rVV10": {"on_each_member's_sign": {"agree": 2, "disagree": 0}, "on_each_pair's_order": {"agree": 0, "disagree": 0, "too_close_to_tell": 1}, "mean_difference": -1.44, "mean_absolute_difference_as_percent_of_the_mean_size": 87.5, "mean_absolute_difference_in_changes_between_members_as_percent_of_their_mean_size": 96.4}}}]}